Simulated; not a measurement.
{"formula": "Sc2Ni12As7", "space_group": "P-6", "property": "plasma frequency and Fermi velocity", "method": {"name": "r²SCAN", "program": "The DFT code and BoltzTraP2 26.3.1", "known_error": "In our tests on 28 metals, its plasma frequencies missed the measured ones by 13% in the median and were mostly too high, most of all in the magnets Fe and FeSn, at 1.7 and 2.6 times the measured."}, "notes": ["BoltzTraP2 interpolated the bands from 234 irreducible k-points. The sums over the Fermi surface are at 300 K, without spin–orbit coupling. The plasma frequency is Drude's, unscreened. All electrons are taken to have one mean free path λ, which isn't calculated. Correlations that make electrons heavier are left out."], "values": {"plasma_frequency_eV": 1.77, "rms_fermi_velocity_1e5_m_per_s": 1.65, "resistivity_times_mean_free_path_1e-16_ohm_m2": 29.2, "lowest_plasma_frequency_eV": 1.13, "highest_plasma_frequency_eV": 2.62, "resistivity_times_mean_free_path_along_best_axis_1e-16_ohm_m2": 14.7, "resistivity_times_mean_free_path_along_worst_axis_1e-16_ohm_m2": 57.7}, "structure": {"cell": {"a": 9.255, "c": 3.708}, "sites": [["Sc", "1a", 0, 0, 0], ["Sc", "1d", "1/3", "2/3", 0.5], ["Ni", "3j", 0.1042, 0.3921, 0], ["Ni", "3j", 0.3869, 0.2082, 0], ["Ni", "3k", 0.046, 0.7622, 0.5], ["Ni", "3k", 0.5451, 0.117, 0.5], ["As", "1e", "2/3", "1/3", 0], ["As", "3j", 0.0773, 0.6222, 0], ["As", "3k", 0.253, 0.0369, 0.5]], "relaxed_in": "r²SCAN", "starting_structure": "a guess, made by putting other elements into another crystal's structure, and relaxing or resizing it with learned potentials"}, "ground_state": {"method": "r²SCAN", "program": "dft", "energy_above_hull_meV_per_atom": 0, "magnetic_order": "none"}, "notes_on_the_results": {"notes": ["The plasma frequency is 1.13 eV in the ab plane and 2.62 along c, with a root mean square of 1.77. On their own k-mesh, these sums have 0.58 states per eV and atom at the Fermi level.", "The resistivity times λ is 57.7 × 10⁻¹⁶ Ω m² in the ab plane and 14.7 along c, with a harmonic mean of 29.2."]}, "run_times": {"this_property": ["r²SCAN single point with band energies, 5 runs (21 atoms, 275 k-points): from 23 s (bands at 35 k-points) to 2.5 min (bands at 320 k-points) on 16 vCPUs (Intel Xeon), summing to 7.2 min.", "BoltzTraP2, band interpolation and Boltzmann transport, 3 runs (21 atoms, 9 bands): from 3 s (90 irreducible k-points) to 4 s (234 irreducible k-points) on 4 vCPUs (Intel Xeon), summing to 11 s.", "Together these used 1.9 vCPU-hours."]}}